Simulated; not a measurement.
{"formula": "SrPdPt2O6", "space_group": "Cmmm", "property": "Seebeck coefficient against doping and temperature", "of": {"carriers": "holes"}, "method": {"name": "Boltzmann equation at a constant relaxation time, on r²SCAN's bands with spin–orbit coupling", "program": "The DFT code and BoltzTraP2 26.3.1", "known_error": "In our tests on 18 doped crystals with gaps under 1 eV in r²SCAN, it missed 76 measured coefficients by 24 μV/K in the median, and nine in ten by under 100."}, "notes": ["BoltzTraP2 interpolated the bands from 205 k-points that symmetry leaves distinct, and misses further points near the edges by about 1 meV.", "Each mass is that of one parabolic band with as many holes and the same conductivity or Seebeck coefficient. Those are of the holes alone, and count the undoped crystal's own among them.", "The values without an axis are for grains of all orientations side by side.", "While one sign of carrier conducts, the coefficient depends on how the relaxation time changes with energy, and not on its length. The second set of values has scattering in proportion to the density of states, which in doped crystals missed measurements by more, nearly always falling short, and sometimes had the wrong sign.", "Doping only moves the Fermi level in the static crystal's bands, which is crude at 10²¹ per cm³. Phonon drag and polarons are left out, and whether the crystal can be so doped or so heated isn't calculated."], "caution": "Some of these results are doubtful; see the notes after them.", "structure": {"cell": {"a": 7.347, "b": 10.41, "c": 3.219}, "sites": [["Sr", "2a", 0, 0, 0], ["Pd", "2b", 0.5, 0, 0], ["Pt", "4f", 0.25, 0.25, 0.5], ["O", "4j", 0, 0.1731, 0.5], ["O", "8p", 0.202, 0.3676, 0]], "relaxed_in": "r²SCAN", "starting_structure": "a guess, made by putting other elements into another crystal's structure, and relaxing or resizing it with learned potentials"}, "values": {"net_doping_per_cm3": [1e+18, 1e+19, 1e+20, 1e+21], "seebeck_coefficient_microvolt_per_K": {"300 K": [696, 510, 314, 129], "600 K": [60, 229, 368, 184], "900 K": [17, 40, 213, 211]}, "seebeck_coefficient_with_scattering_by_density_of_states_microvolt_per_K": {"300 K": [617, 449, 261, 108], "600 K": [-185, -32, 319, 162], "900 K": [-147, -133, 42, 189]}, "seebeck_coefficient_by_axis_microvolt_per_K": {"a": {"300 K": [677, 488, 294, 121], "600 K": [152, 299, 374, 194], "900 K": [147, 167, 292, 232]}, "b": {"300 K": [678, 516, 323, 144], "600 K": [-244, -81, 350, 188], "900 K": [-223, -208, -22, 200]}, "c": {"300 K": [717, 529, 330, 133], "600 K": [111, 270, 368, 176], "900 K": [29, 52, 216, 194]}}, "conductivity_over_relaxation_time_1e18_per_ohm_m_s": {"300 K": [0.013, 0.13, 1.3, 13], "600 K": [0.26, 0.28, 1.2, 12], "900 K": [1.5, 1.5, 1.9, 11]}, "conductivity_over_relaxation_time_by_axis_1e18_per_ohm_m_s": {"a": {"300 K": [0.017, 0.17, 1.7, 15], "600 K": [0.27, 0.32, 1.5, 14], "900 K": [1.5, 1.6, 2.2, 14]}, "b": {"300 K": [0.0032, 0.031, 0.31, 3.3], "600 K": [0.14, 0.12, 0.34, 3.3], "900 K": [0.95, 0.91, 0.77, 3.0]}, "c": {"300 K": [0.018, 0.18, 1.9, 20], "600 K": [0.35, 0.41, 1.9, 18], "900 K": [2.1, 2.1, 2.7, 16]}}, "undoped_seebeck_coefficient_microvolt_per_K": {"300 K": 75, "600 K": 38, "900 K": 14}, "undoped_seebeck_coefficient_with_scattering_by_density_of_states_microvolt_per_K": {"300 K": -319, "600 K": -200, "900 K": -149}, "undoped_seebeck_coefficient_by_axis_microvolt_per_K": {"a": {"300 K": 177, "600 K": 132, "900 K": 144}, "b": {"300 K": -395, "600 K": -259, "900 K": -224}, "c": {"300 K": 160, "600 K": 90, "900 K": 27}}, "undoped_conductivity_over_relaxation_time_1e18_per_ohm_m_s": {"300 K": 0.0021, "600 K": 0.26, "900 K": 1.5}, "undoped_conductivity_over_relaxation_time_by_axis_1e18_per_ohm_m_s": {"a": {"300 K": 0.0025, "600 K": 0.27, "900 K": 1.5}, "b": {"300 K": 0.001, "600 K": 0.15, "900 K": 0.95}, "c": {"300 K": 0.0027, "600 K": 0.35, "900 K": 2.1}}, "undoped_carriers_of_each_sign_per_cm3": {"300 K": 8.3e+16, "600 K": 1e+19, "900 K": 6.5e+19}, "fermi_level_below_the_valence_band_top_eV": {"300 K": [-0.14, -0.08, -0.02, 0.07], "600 K": [-0.22, -0.2, -0.1, 0.04], "900 K": [-0.23, -0.23, -0.18, 0.0]}, "conductivity_mass_in_electron_masses": {"300 K": [2.2, 2.2, 2.2, 2.2], "600 K": [2.3, 2.3, 2.3, 2.4], "900 K": [2.5, 2.5, 2.5, 2.6]}, "seebeck_mass_in_electron_masses": {"300 K": [5.3, 5.3, 5.3, 5.0], "600 K": [4.5, 4.5, 4.5, 4.2], "900 K": [3.8, 3.8, 3.8, 3.6]}, "highest_power_factor_over_relaxation_time_1e10_W_per_m_K2_s": {"300 K": 22, "600 K": 41, "900 K": 49}, "doping_at_that_power_factor_per_cm3": {"300 K": 7e+20, "600 K": 1e+21, "900 K": 1e+21}, "seebeck_coefficient_at_that_power_factor_microvolt_per_K": {"300 K": 155, "600 K": 184, "900 K": 211}, "gap_of_these_bands_eV": 0.39}, "ground_state": {"method": "r²SCAN", "program": "dft", "energy_above_hull_meV_per_atom": 1, "magnetic_order": "none"}, "notes_on_the_results": {"notes": ["The undoped crystal's own electrons and holes change the coefficient by 10 μV/K or more up to 10¹⁸ per cm³ at 300 K, up to 10²⁰ at 600 K and up to 10²⁰ at 900 K, and the second set's often at heavier doping and lower temperature too. Those values hang on the gap, and on giving electrons and holes the same relaxation time. r²SCAN usually makes a gap too narrow. HSE06 gives these bands a gap of 1.67 eV.", "The bands have a gap of 0.39 eV, against a gap of 0.31 eV without spin–orbit coupling.", "Within 0.3 eV of their top, the valence bands have maxima at the zone-boundary point k = (0, 0, 0.5) (one valley), at the zone-boundary point k = (0, 1, 0) (one valley, 0.03 eV lower) and at a point near k = (0.23, 0, 0.5) (2 valleys, 0.27 eV lower). Here k is in the reciprocal axes of the conventional cell. Valleys with a barrier of under 15 meV between them count as one.", "The undoped values hang on the gap, and the coefficient above all on the assumption that electrons and holes have the same relaxation time. At 300, 600 and 900 K the two sets disagree even in its sign, so the bands alone don't settle it. At 300 K they hold only for a perfect crystal, since a real one's defects can outnumber so few carriers.", "The highest power factor is sought among the dopings of 10¹⁷ to 10²¹ per cm³ that give the coefficient the carriers' own sign, and leave the Fermi level within 0.5 eV of the gap. At 600 and 900 K it is still rising at one of those limits.", "The remaining notes are on the crystal's structure and ground state.", "In r²SCAN, a gap as narrow as this crystal's is often half the real one, or less."]}, "run_times": {"this_property": ["r²SCAN+SOC single point with band energies, 2 runs (10 atoms, 144 k-points): 10 s (bands at 63 k-points) and 24 s (bands at 174 k-points) on 16 vCPUs.", "BoltzTraP2, band interpolation and Boltzmann transport (10 atoms, 7 bands, 205 irreducible k-points): 6 s on 4 vCPUs (AMD EPYC).", "BoltzTraP2, band interpolation and search for valleys (10 atoms, 7 bands, 205 irreducible k-points): 3 s on 4 vCPUs (AMD EPYC).", "Together these used 9.7 vCPU-minutes."]}}